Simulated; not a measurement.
{"formula": "Li2ZnN2H2", "space_group": "Pbcn", "property": "band gap", "method": {"name": "HSE06, without phonons or spin–orbit coupling, but for the values that name the coupling", "program": "dft", "known_error": "In our tests on 150 semiconductors to which it gave 1 to 4 eV, HSE06 missed the measured gap by 0.3 eV on average, and was up to about 1 eV too narrow in ionic ones."}, "values": {"band_gap_eV": 3.18, "gap_type": "direct", "valence_top_at": "Γ", "conduction_bottom_at": "Γ", "least_direct_gap_eV": 3.18, "band_gap_with_spin_orbit_eV": 3.18}, "structure": {"cell": {"a": 4.942, "b": 9.539, "c": 5.039}, "sites": [["Li", "4c", 0, 0.0058, 0.25], ["Li", "4c", 0, 0.25, 0.25], ["Zn", "4c", 0, 0.7366, 0.25], ["N", "8d", 0.2314, 0.1377, 0.0049], ["H", "8d", 0.1546, 0.4413, 0.4247]], "relaxed_in": "r²SCAN", "starting_structure": "a guess, made by putting other elements into another crystal's structure, and relaxing or resizing it with learned potentials"}, "ground_state": {"method": "r²SCAN", "program": "dft", "energy_above_hull_meV_per_atom": 0, "band_gap_eV": 2.27, "magnetic_order": "none"}, "notes_on_the_results": {"notes": ["Spin–orbit coupling doesn't change the gap in r²SCAN on this structure, and so is taken not to change HSE06's."]}, "run_times": {"this_property": ["HSE06 single point with band energies (28 atoms, 75 k-points, bands at 1 k-point): 10 s on 16 vCPUs (AMD EPYC).", "r²SCAN+SOC single point with band energies (28 atoms, 48 k-points, with a search for the band edges over many further k-points): 5 s on 16 vCPUs (AMD EPYC).", "Together these used 4.0 vCPU-minutes.", "Of these, the runs added for a study of the band edges with spin–orbit coupling (methods run: r²SCAN+SOC) used 80 vCPU-seconds.", "A calculation may also rest on runs that weren't added for it."]}}